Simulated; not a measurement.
{"formula": "Sc5RuIn2", "space_group": "Pbam", "property": "orbital make-up of the electronic states", "method": {"name": "r²SCAN, with Löwdin's projections of the states", "program": "our DFT code", "known_error": "In our tests on 61 crystals, our DFT code and VASP agreed within 0.05 eV on a centre and 1 point on a share nine times in ten, but another choice of orbitals often changes a share by 10 to 60% of itself, and typically moves a centre by 0.1 eV, or by 0.3 for an early metal's d and 0.7 for a metal's p."}, "notes": ["Our DFT code projects the states on free atoms' orbitals, made orthogonal by Löwdin's method, and our own script averages over energy, so counts and shares are approximate.", "A shell's centre is the mean energy of the middle 80% of its filled states, over all its element's atoms, and its marks are the means around their 10% and 90% points. Its count includes its share of the bonds, so a formally empty shell has one too.", "Energies are from the Fermi level, and states are counted down to −12 eV, or −17 for Sc 3d, In 5s and In 5p. A shell may have gaps between its marks, so its centre is a mean and needn't be a level. Weight in a distant band can pull a mark far out, and the centre too.", "Densities of states are of both spins, and are converged to about 5%, except beside narrow peaks and in dips. Those at the Fermi level are averaged over about 0.1 eV, so beside a steep edge they take in its tail.", "The rest of the states lies in shells that aren't named, such as most elements' outer s, or in no orbital, as between the atoms. Most metals' empty p shells aren't projected on, so their neighbours' counts and shares take in part of that weight.", "The d shell of Sc is wide enough to take in part of the neighbours' states, so its weight in the filled states and at the Fermi level can be too high.", "These states are calculated without spin–orbit coupling, which would split In 5p."], "caution": "The crystal's structure or ground state is in some doubt; see the notes after the results.", "structure": {"cell": {"a": 6.234, "b": 11.776, "c": 4.685}, "sites": [["Sc", "2a", 0, 0, 0], ["Sc", "4g", 0.1099, 0.2822, 0], ["Sc", "4h", 0.167, 0.5943, 0.5], ["Ru", "2c", 0, 0.5, 0], ["In", "4h", 0.1339, 0.8503, 0.5]], "relaxed_in": "r²SCAN", "starting_structure": "a guess, made by putting other elements into a known structure and scaling its cell"}, "values": {"filled_shells": {"Sc 3d": {"electrons_per_atom": 1.8, "centre_eV": -1.53, "lower_mark_eV": -3.8, "upper_mark_eV": -0.3}, "Ru 4d": {"electrons_per_atom": 7.5, "centre_eV": -2.14, "lower_mark_eV": -2.8, "upper_mark_eV": -1.3}, "In 5s": {"electrons_per_atom": 1.3, "centre_eV": -5.96, "lower_mark_eV": -7.2, "upper_mark_eV": -3.0}, "In 5p": {"electrons_per_atom": 2.7, "centre_eV": -2.08, "lower_mark_eV": -4.2, "upper_mark_eV": -0.5}}, "states_at_the_fermi_level_per_eV_per_atom": 0.66, "mean_states_per_eV_per_atom_in_ranges_from_the_fermi_level": {"−1.5 to 0 eV": 0.73, "−0.3 to 0 eV": 0.54, "0 to 0.3 eV": 0.57, "0 to 1.5 eV": 1.05}, "shares_at_the_fermi_level_percent": {"Sc 3d": 67, "In 5p": 18, "Ru 4d": 5, "In 5s": 1, "the rest": 10}, "states_at_the_fermi_level_per_eV_per_atom_of_its_element": {"Sc 3d": 0.71, "Ru 4d": 0.25, "In 5s": 0.016, "In 5p": 0.46}}, "ground_state": {"method": "r²SCAN", "program": "our DFT code", "energy_above_hull_meV_per_atom": 53, "magnetic_order": "none"}, "notes_on_the_results": {"notes": ["Within 1.5 eV of the Fermi level the density of states, per eV and atom and averaged over about 0.1 eV, is highest (1.41) at +0.70 eV. Within 1.5 eV of the Fermi level it is lowest (0.48) at −0.20 eV.", "The remaining notes are on the crystal's structure and ground state.", "The crystal's relaxation moved far from the starting structure."]}, "run_times": {"this_property": ["Our DFT code, r²SCAN single point with density of states (16 atoms, 144 k-points, 924-point k-mesh for the density of states): 67 s on 16 vCPUs (Intel Xeon)."]}}